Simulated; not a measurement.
{"property": "nucleation of a metal on a surface: a small cluster", "metal": "Rh", "atoms": 2, "substrate": "bare tetragonal W₂N(001), of the β-Mo₂N type", "series": ["Rh clusters on bare tetragonal W₂N(001), of the β-Mo₂N type, by the number of atoms", "Clusters of 2 atoms on bare tetragonal W₂N(001), of the β-Mo₂N type, by the metal", "Clusters of 2 Rh atoms, by the substrate"], "slab": "The slab was cut from the bulk crystal, with 4 atomic layers. The lowest 2 are held at the bulk's places. Its cell has 96 atoms. This ordered crystal is a model of the cubic phase, whose N atoms are disordered. So a structure in which the slab's atoms have moved far can count some of that gain as binding.", "method": "Plane-wave PAW DFT, with a dipole correction, a 3×3 k-mesh and 0.15 eV of Gaussian smearing, from which the energies are extrapolated to none. PBEsol (cutoff 510 eV) chose the structures. r²SCAN+rVV10 (510 eV) and RPBE (510 eV) relaxed those again wherever they give a value, with no wider search. All are on r²SCAN+rVV10's lattice. In the DFT code each final energy had a search for lower electronic states with collinear spins, which doesn't try every magnetic order. There is no spin–orbit, zero-point or thermal term, and no vibrations were calculated. The free atom is in each method's lowest state, which needn't be the real atom's.", "search": "The learned potentials PET-MAD-S v1.6.0 and PET-OMat-S v1.0.0 (with D3) and a third one relaxed 430 random, grown and altered starts, and any that split or came within 4.3 Å of its periodic image was dropped. PBEsol at 450 eV on a 2×2 k-mesh shifted off Γ began to relax 8 of their low structures, and went on with 2, of which 1 had the full settings. A potential also chose some of the relaxations' steps, but every structure here ends on DFT's own forces (at most 0.06 eV/Å, or 0.08 in the other relaxed methods).", "definitions": "On the learned potentials most of this metal's clusters break bonds of this surface, so flat and heaped ones aren't compared. The energies are of the lowest structure that was met by relaxing clusters onto the surface, and include any reaction, so the binding against free atoms is only a lower bound. A positive binding is a gain.", "known_errors": "This method missed our own marks against measurements. In r²SCAN+rVV10, dimers' binding on metals had a median error of 47% (0.09 eV; always guessing the measured median gives 34%), too strong in 6 of 14, with the right sign in 10 of 11 changes over 0.1 eV. Lone atoms' binding, nearly all on metals, had a median error of 26% (0.53 eV; always guessing the measured median gives 15%), too strong in 21 of 26, with the right sign in 48 of 62 changes over 0.1 eV. Whether the flat cluster of six is the lower gave the observed wetting in 50 of 59 pairs, and wrongly said 'wets' in 9 and 'does not wet' in 0, while guessing that metals alone are wetted gets 50. No nitride, silica or passivated face was among these. A search of twice the effort from another seed, on 5 random pairs of this sort, ended over 0.1 eV lower for 3 of 10 structures and as much higher for 1 (by at most 0.6 eV, or 4% of that one's binding against free atoms).", "doubts": ["Some of these results are doubtful; see the notes after them."], "energies_eV": {"binding per atom, against lone adatoms": {"PBEsol": 0.07, "r²SCAN+rVV10": -0.06, "RPBE": 0.16}, "energy per atom over the bulk metal": {"PBEsol": -0.18, "r²SCAN+rVV10": -0.3, "RPBE": -0.37}, "binding per atom, against free atoms": {"PBEsol": 6.86, "r²SCAN+rVV10": 6.09, "RPBE": 5.35}}, "agreement_on_the_sign": {"binding per atom, against lone adatoms": "the methods disagree"}, "structures_in_PBEsol": {"surface_cell_ang": [[12.1, 0.0], [0.0, 12.1]], "lowest": {"shape": "a line", "distances_between_neighbours_ang": [2.62], "each_atom's_nearest_in_the_slab_ang": ["N 1.97", "W 2.59, W 2.65, W 2.66, W 2.79"], "heights_over_the_clean_slab's_highest_atom_but_H_ang": [0.95, 1.36], "slab_bonds_parted": {"N–W": 3}, "largest_move_of_a_slab_atom_but_H_ang": 1.94, "bader_charge_e": -0.97, "atoms'_Hirshfeld_moments_muB": [0.0, 0.0], "moment_of_the_cell_muB": 0.0, "work_function_eV": 4.2, "binding_within_the_cluster_lifted_off_and_frozen_eV": 2.83, "binding_of_that_frozen_cluster_to_the_slab_eV": 10.88, "distance_to_its_periodic_image_ang": 9.5, "atoms_from_its_middle_ang": ["Rh 0.01 -1.29 -0.21", "Rh -0.01 1.29 0.21"], "nearest_slab_atoms_ang": ["N 0.02 -3.26 -0.12", "W -1.59 0.04 -1.51", "W 1.71 0.17 -1.37", "W -1.41 2.88 -1.39", "W 1.46 -3.30 -1.42", "W 1.49 2.92 -1.49", "W -1.51 -3.35 -1.34", "W -0.01 -1.64 -3.21"]}}, "lone_adatom": {"binding_against_the_free_atom_eV": {"PBEsol": 6.79, "r²SCAN+rVV10": 6.15, "RPBE": 5.19}, "in_PBEsol": {"each_atom's_nearest_in_the_slab_ang": ["N 2.00"], "heights_over_the_clean_slab's_highest_atom_but_H_ang": [0.83], "slab_bonds_parted": {"N–W": 3}, "largest_move_of_a_slab_atom_but_H_ang": 1.93, "bader_charge_e": -0.56, "atoms'_Hirshfeld_moments_muB": [0.0], "moment_of_the_cell_muB": 0.0, "work_function_eV": 4.14}}, "free_atom's_unpaired_electrons": {"PBEsol": 3.0, "r²SCAN+rVV10": 3.0, "RPBE": 3.0}, "bulk_metal_cohesive_energy_eV": {"PBEsol": 6.67, "r²SCAN+rVV10": 5.79, "RPBE": 4.99}, "clean_slab_in_PBEsol": {"work_function_eV": 4.0}, "notes_on_the_results": {"doubts": ["On the learned potentials, bonds of the slab parted under 56% of the clusters of four that were let down on it. Such structures are many, so a lower one may well have been missed, for the lone adatom too.", "The clean slab is magnetic in r²SCAN+rVV10, which may be an artefact, and the energies there include whatever of that magnetism the metal quenches."]}, "run_times": ["relaxations with a learned potential, and not DFT, 3 runs (97 to 98 atoms): 7 to 18 s each on one shared H100.", "search for a cluster's structures on the learned potential PET-MAD-S v1.6.0, 2 runs (97 to 98 atoms): 379 to 953 s each on 8 vCPUs (AMD EPYC, Intel Xeon).", "search for a cluster's structures on the learned potential PET-OMat-S v1.0.0, 2 runs (97 to 98 atoms): 229 to 713 s each on 8 vCPUs (AMD EPYC, Intel Xeon).", "PBEsol points of a first look at a cluster, in the DFT code, 9 runs (97 to 98 atoms): 112 to 280 s each on 16 vCPUs (AMD EPYC, Intel Xeon).", "PBEsol points of a first look at a cluster (first steps chosen on PET-MAD-S v1.6.0, corrected to them), in the DFT code, 3 runs (97 to 98 atoms): 169 to 200 s each on 16 vCPUs (Intel Xeon).", "PBEsol points of a first look at a cluster (first steps chosen on PET-OMat-S v1.0.0, corrected to them), in the DFT code, 3 runs (97 to 98 atoms): 201 to 364 s each on 16 vCPUs (Intel Xeon).", "PBEsol points that relax a cluster (first steps chosen on PET-OMat-S v1.0.0, corrected to them), in the DFT code, 2 runs (97 to 98 atoms): 69 to 108 s each on 8 vCPUs (Intel Xeon).", "PBEsol points that relax a cluster, in the DFT code (98 atoms): 139 s on 8 vCPUs (AMD EPYC).", "PBEsol points that relax a cluster, with the search for lower states (first steps chosen on PET-OMat-S v1.0.0, corrected to them), in the DFT code, 2 runs (97 to 98 atoms): 375 to 411 s each on 32 vCPUs (Intel Xeon).", "r²SCAN+rVV10 points that relax a cluster, with the search for lower states (first steps chosen on PET-OMat-S v1.0.0, corrected to them), in the DFT code, 2 runs (97 to 98 atoms): 2,604 to 2,815 s each on 32 vCPUs (AMD EPYC, Intel Xeon).", "RPBE points that relax a cluster, with the search for lower states (first steps chosen on PET-OMat-S v1.0.0, corrected to them), in the DFT code, 2 runs (97 to 98 atoms): 484 to 592 s each on 32 vCPUs (AMD EPYC, Intel Xeon).", "PBEsol single points of a cluster lifted off its slab, with the search for lower states, in the DFT code (2 atoms): 102 s on 8 vCPUs (Intel Xeon).", "r²SCAN+rVV10 relaxation of a clean slab (96 atoms): 3,989 s on 16 vCPUs (AMD EPYC).", "PBEsol relaxation of a clean slab, 2 runs (96 atoms): 215 to 788 s each on 16 vCPUs (AMD EPYC).", "test of whether clusters break a slab's bonds, on the learned potential PET-MAD-S v1.6.0 (100 atoms): 267 s on 4 vCPUs (AMD EPYC).", "test of whether clusters break a slab's bonds, on the learned potential PET-OMat-S v1.0.0 (100 atoms): 242 s on 4 vCPUs (AMD EPYC).", "drawing of a cluster's random starts, 5 runs (97 to 99 atoms): 1 to 3 s each on 4 vCPUs (AMD EPYC).", "PBEsol points that relax a cluster (first steps chosen on PET-MAD-S v1.6.0, corrected to them), in the DFT code (97 atoms): 293 s on 8 vCPUs (Intel Xeon).", "RPBE relaxation of a clean slab, 2 runs (96 atoms): 201 to 962 s each on 16 vCPUs (AMD EPYC).", "PBEsol single point of a clean slab, with the search for lower states, in the DFT code (96 atoms): 452 s on 16 vCPUs (AMD EPYC).", "PBEsol states of a free atom in the DFT code (1 atoms): 18 s on 8 vCPUs (AMD EPYC).", "PBEsol relaxation of a bulk metal in the DFT code (1 atoms): 8 s on 8 vCPUs (AMD EPYC).", "single point of the clean slab, with no result as it ran out of memory: 1,421 s on 16 vCPUs (AMD EPYC).", "r²SCAN+rVV10 single point of a clean slab, with the search for lower states, in the DFT code (96 atoms): 1,662 s on 32 vCPUs (AMD EPYC).", "r²SCAN+rVV10 states of a free atom in the DFT code (1 atoms): 51 s on 8 vCPUs (AMD EPYC).", "r²SCAN+rVV10 relaxation of a bulk metal in the DFT code (1 atoms): 11 s on 8 vCPUs (AMD EPYC).", "RPBE single point of a clean slab, with the search for lower states, in the DFT code (96 atoms): 807 s on 16 vCPUs (AMD EPYC).", "RPBE states of a free atom in the DFT code (1 atoms): 24 s on 8 vCPUs (AMD EPYC).", "RPBE relaxation of a bulk metal in the DFT code (1 atoms): 8 s on 8 vCPUs (AMD EPYC)."]}